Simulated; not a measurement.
{"reaction": "MoCl5 + HN(CH3)2 → Mo(N(CH3)2)Cl4 + HCl", "what": "Protolysis in the gas: the N(CH3)2 of HN(CH3)2 takes the place of Cl on Mo, and that leaves with its H.", "about": "One reaction of two uncharged molecules in the gas. The first is a precursor for atomic layer or chemical vapour deposition, a fragment of one or the product of its earlier exchanges, and the other a co-reactant, etchant, by-product or radical that it may meet. Such reactions run where doses overlap, and are only analogues of those on a surface. The reaction was listed by rule, so the same pair may react faster in another way, and its molecules may never have been made. Each is taken as a monomer, though some, such as BH3 and many of Al's, dimerise. Formulas show which atoms are joined, and no multiple bonds.", "method": {"program": "PySCF 2.15.1, in Gaussian basis sets with density fitting. Elements beyond Kr have scalar-relativistic core potentials, and lighter ones no relativity.", "search": "The learned potential OrbMol-v2 searched each molecule's shapes, conformers and spins. It sought the path from random guesses with the bonds half made, and by drawing the free molecules together, and followed each saddle down on both sides. Isomers of one complex are taken to interconvert freely.", "structures": "The lowest few forms of each molecule and the lowest path's saddles were relaxed in ωB97X-D3(BJ), in def2-TZVP with def2-SVP on C and H. So were that path's intermediates, and the reactants' complex and the deepest one where the potential binds them by over 34 kJ/mol, in one whole spin. That functional also gave the harmonic vibrations (by finite differences), the dipoles, the Mayer bond orders and the Hirshfeld charges, whose free atoms are spherical, spin-restricted Hartree–Fock ones.", "energies": "Single points on those structures in def2-TZVPD, with no counterpoise correction. ωB97M-V is the main method, and each molecule has the spin that is lowest in it. Open shells are unrestricted, and so is a singlet saddle, pair's complex or molecule with a partly filled d shell, where ωB97X-D3(BJ) finds that lower. Those states were tested for stability only in that functional, from which the others start. The d⁰ molecules of Cr, Ru and Os were tested too, unless a doubt says otherwise, but are taken as open shells only where all four functionals prefer that by 8 kJ/mol or more, since exact exchange favours it. Other singlet molecules are restricted and untested. r²SCAN has no exact exchange, and usually puts barriers too low. Spin–orbit coupling is left out, but for the levels of free O, OH and halogen atoms, which are from separate first-order PBE0 runs in our DFT code.", "thermal_terms": "Ideal gases at 1 bar, of rigid rotors with unscaled harmonic vibrations, each in one conformer. The entropy of modes under about 100 cm⁻¹ is damped by Grimme's formula. All the methods share these terms.", "rates": "Transition-state theory from the free reactants over each saddle, with Eckart's tunnelling. That is in series with their meeting, as hard spheres 5 Å across, and with the products' parting, by detailed balance with such a meeting (or for a single product, with its falling apart at kT/h). They're forward rates, in the limit of high pressure, with any complex in a steady state. An error of 10 kJ/mol changes one eightfold at 300 °C. The shared entropies' error can be tenfold too, and isn't in the spread."}, "known_errors": ["Against measurements on small molecules, ωB97M-V missed three of our five marks. Its reaction enthalpies are off by 7 kJ/mol on average (8%) in 27 cases with no transition metal, which passed, and by 20 (24%) in 14 with one, which missed. Its 16 rates of abstraction are off threefold on average, which passed. Its 12 other rates are off twentyfold, and their changes between like cases by 106%, which missed. The worst are its only two of transition metals: Ti(NMe2)4 with NH3 is ten million times too slow, for no known reason, and Fe(CO)4 with H2, which changes spin, 20,000 times too fast. Its 20 activation energies are off by 7 kJ/mol (42%), which missed. In that order CCSD(T), which lacks that Ti case, is off by 6%, 16%, elevenfold, eightfold and 21%. Four more cases have no calculated rate. Nearly all the rates are of silanes and germanes, and none is of Mo, W, Ru, Rh or Ir, nor of an exchange between centres, a silylation, an addition to an oxo or a transfer of O.", "In 47 random cases with a rate, most of them small, a separate search from other random starts gave one over ten times higher in 1 (2%), by 300,000 times, and over ten times lower in 2.", "DFT refines only the potential's lowest saddle for a stage, unless that fails. "], "molecules": {"MoCl5": {"spin": "doublet", "reacting_bonds": ["Mo–Cl 2.28 Å, order 1.13"], "charges_e": ["Mo +0.65"], "dipole_D": 1.23, "symmetry_number": 2}, "HN(CH3)2": {"spin": "singlet", "reacting_bonds": ["H–N 1.01 Å, order 0.98"], "dipole_D": 1.07, "symmetry_number": 1}, "Mo(N(CH3)2)Cl4": {"spin": "doublet", "reacting_bonds": ["Mo–N 1.84 Å, order 1.39"], "charges_e": ["Mo +0.70"], "dipole_D": 5.18, "symmetry_number": 2}, "HCl": {"spin": "singlet", "reacting_bonds": ["H–Cl 1.28 Å, order 0.99"], "dipole_D": 1.26, "symmetry_number": 1}}, "reaction_enthalpy_at_298_K_kJ_mol": {"ωB97M-V": -43.7, "PW6B95-D3(BJ)": -37.3, "PBE0-D3(BJ)": -38.4, "r²SCAN-D4": -37.5, "range": "6.4 kJ/mol, 16% of their mean size", "signs": "agree"}, "of_which_zero_point_kJ_mol": -13.2, "reaction_entropy_at_298_K_J_mol_K": -11.5, "ωB97M-V_reaction_free_energy_at_1_bar_kJ_mol": {"100 °C": -38.7, "200 °C": -36.7, "300 °C": -34.8, "400 °C": -32.9}, "paths": [{"whole_spin": "doublet", "tries": 128, "path": "The lowest found. A lower one may exist.", "stages": [{"imaginary_mode_cm-1": "881i", "enthalpy_over_the_free_reactants_at_298_K_kJ_mol": {"ωB97M-V": 15.7, "PW6B95-D3(BJ)": 16.1, "PBE0-D3(BJ)": 8.8, "r²SCAN-D4": 4.6, "range": "11.5 kJ/mol, 102% of their mean size", "signs": "agree"}, "of_which_zero_point_kJ_mol": -9.4, "entropy_at_298_K_J_mol_K": -180.7, "parting": ["Mo–Cl 2.72 Å, order 0.50", "H–N 1.48 Å, order 0.20"], "forming": ["Mo–N 1.99 Å, order 0.87", "H–Cl 1.43 Å, order 0.68"], "charge_on_the_first_reactants_atoms_e": -0.13, "spin_on_them": 1.02, "structure_Å": "Mo 0.00 0.00 0.00; Cl 1.87 0.67 -1.14; Cl 1.43 0.81 2.18; Cl -1.90 -0.72 1.13; Cl -0.81 2.08 0.21; Cl -0.83 -0.89 -1.87; C 1.67 -2.44 -0.12; H 0.97 -3.18 -0.54; H 2.12 -1.86 -0.93; H 2.46 -2.97 0.43; N 0.94 -1.56 0.82; H 1.63 -0.46 1.56; C 0.49 -2.29 2.01; H 1.33 -2.88 2.41; H -0.34 -2.97 1.73; H 0.13 -1.60 2.77"}], "lowest_complexes_found": [{"what": "the reactants' complex", "enthalpy_over_the_free_reactants_at_298_K_kJ_mol": {"ωB97M-V": -117.4, "PW6B95-D3(BJ)": -115.5, "PBE0-D3(BJ)": -114.6, "r²SCAN-D4": -114.0, "range": "3.4 kJ/mol, 3% of their mean size", "signs": "agree"}, "entropy_at_298_K_J_mol_K": -179.4, "parting": ["Mo–Cl 2.29 Å, order 1.07", "H–N 1.02 Å, order 0.94"], "forming": ["Mo–N 2.31 Å, order 0.44", "H–Cl 2.51 Å, order 0.00"], "charge_on_the_first_reactants_atoms_e": -0.2, "spin_on_them": 0.99}]}], "rates": {"°C": [100, 200, 300, 400], "log10_rate_constant_cm3_per_molecule_and_s": {"ωB97M-V": [-17.8, -17.3, -16.8, -16.5], "PW6B95-D3(BJ)": [-17.9, -17.3, -16.8, -16.5], "PBE0-D3(BJ)": [-16.9, -16.5, -16.2, -15.9], "r²SCAN-D4": [-16.3, -16.1, -15.8, -15.6], "range": [1.6, 1.2, 1.0, 0.9]}, "ωB97M-V_log10_chance_per_collision": [-8.4, -7.9, -7.5, -7.1], "ωB97M-V_limited_at_300_°C_by": "a saddle", "ωB97M-V_tunnelling_factor_at_the_highest_saddle": [1.6, 1.4, 1.2, 1.2]}, "run_times": ["search over shapes, conformers and spins, with the learned potential OrbMol-v2, 4 runs (2 to 14 atoms): 10 to 43 s each on 4 vCPUs (AMD EPYC, Intel Xeon).", "ωB97X-D3(BJ) relaxations and vibrations, and single points in four functionals, in PySCF (6 atoms): 1,621 s on 16 vCPUs (AMD EPYC).", "ωB97X-D3(BJ) relaxations and vibrations, and single points in four functionals, in PySCF, 2 runs (2 to 10 atoms): 8 to 95 s each on 4 vCPUs (AMD EPYC).", "ωB97X-D3(BJ) relaxations and vibrations, and single points in four functionals, in PySCF (14 atoms): 4,722 s on 8 vCPUs (AMD EPYC).", "search for a reaction's path, with the learned potential OrbMol-v2, 2 runs (16 atoms): 243 to 246 s each on 16 vCPUs (Intel Xeon).", "ωB97X-D3(BJ) saddle search and vibrations, and single points in four functionals, in PySCF (16 atoms): 2,847 s on 16 vCPUs (Intel Xeon).", "ωB97X-D3(BJ) relaxation of a complex, its vibrations, and single points in four functionals, in PySCF (16 atoms): 4,963 s on 16 vCPUs (AMD EPYC)."]}